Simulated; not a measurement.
{"material": "P6₃/mmc MoS₂(0001) on R-3 Ba₂BiSbO₆(0001)", "family": "junctions of semiconductors and insulators", "design": {"substrate": "Ba2BiSbO6", "film": "MoS2", "fit": 1}, "method": "One abrupt interface between two stoichiometric slabs in vacuum, at 0 K, with the film strained to the substrate. Each crystal was relaxed beforehand in r²SCAN+rVV10 in VASP. The learned potential PET-MAD ranked its faces and endings, and with D3 chose the arrangement, and but for a ferromagnet set the film's thinning and inner displacements and each slab's far face, which DFT holds as they are. r²SCAN+rVV10 in our DFT code (PAW, 480 eV, dipole correction) relaxed up to 6 Å on each side of the interface, and the same atoms of each slab alone, for up to three pairs of endings. The values are those of the pair with the highest work of separation less what its two cuts cost in the potential. Band edges are those of the unstrained bulk crystals in HSE06, plus any spin–orbit shift from r²SCAN in VASP, lined up by the atoms' potentials in each slab's middle, and followed to the interface along any field there.", "check_against_measurements": {"summary": "The valence offsets were compared with published measurements on 103 pairs, whatever face was measured, and the conduction offsets on 40, many of them derived from measured gaps. They were 0.91 and 0.93 eV off (root mean square). Half of the valence offsets were within 0.38 eV, but 19 missed by over 1 eV, and the worst by 3.9 eV. Sorted afterwards, those with a face that is said to be made neutral by a partly filled plane, or with a warning of a field, did no better than predicting no change, and those with a gap of over 6 eV were about 1.2 eV off. The work and the dipole are unchecked. About a fifth of the library was added after this comparison: most of its magnets, ordered alloys and semimetals, every crystal of over 24 atoms, and those with Pr, Nd or a noble gas.", "properties": {"valence offset": {"bar": "missed, with a mean error in a change of 0.92 eV, against a bar of 0.35 and 1.76 for predicting no change", "least_change_taken_as_resolved": "0.95 eV"}, "conduction offset": {"bar": "missed, with a mean error in a change of 0.70 eV, against a bar of 0.35 and 1.42 for predicting no change", "least_change_taken_as_resolved": "0.95 eV"}}}, "warnings": ["Ba₂BiSbO₆'s bare levels, and so the dipole, are those of its partly filled plane, and may be far from a real surface's.", "Nothing tests whether the two crystals would react, or whether this interface could be grown. Other faces, endings or oxygen contents can give very different values."], "caution": "Some of these results are doubtful; see the notes after them.", "substrate": {"formula": "Ba2BiSbO6", "space_group": "R-3", "lattice_lengths_A": [6.066, 6.066, 14.669], "face": "(0001)", "cells_in_the_ending": 2, "outer_planes_before_relaxing": "Bi, Ba₂O₆ at 1.3 Å, Sb₂ at 2.4 Å", "hse06_gap_eV": 2.7, "spin_orbit_coupling_included": true, "bare_ionisation_energy_eV": 4.0, "bare_electron_affinity_eV": 1.3}, "film": {"formula": "MoS2", "space_group": "P6_3/mmc", "lattice_lengths_A": [3.175, 3.175, 12.402], "face": "(0001)", "cells_in_the_ending": 1, "outer_planes_before_relaxing": "S, Mo at 1.6 Å", "hse06_gap_eV": 1.45, "spin_orbit_coupling_included": true, "bare_ionisation_energy_eV": 5.5, "bare_electron_affinity_eV": 4.05}, "fit": "8 cells of MoS₂(0001) on 2 of Ba₂BiSbO₆(0001), with [11-20] along [2-1-10], in 63.7 Å² and 176 atoms; the film is strained by −4.5% and −4.5% in the plane and +2.7% along its normal", "values": {"valence_offset_eV": -0.6, "conduction_offset_eV": -1.85, "work_of_separation_J_per_m2": 0.3, "shortest_distance_across_A": 3.2, "interface_dipole_eV": 0.9, "alignment": "staggered (type II), with the lower conduction edge in MoS₂ and the higher valence edge in Ba₂BiSbO₆"}, "standard_errors": {}, "definitions": {"valence_offset_eV": "The film's valence edge less the substrate's.", "conduction_offset_eV": "The film's conduction edge less the substrate's.", "work_of_separation_J_per_m2": "The energy to part the interface into two relaxed slabs, with the film still strained.", "shortest_distance_across_A": "The shortest distance between an atom of the substrate and one of the film.", "interface_dipole_eV": "How far joining raises the film's levels against the substrate's, from where a common vacuum level puts them."}, "search": ["the learned potential PET-MAD, with D3's dispersion, relaxed 32 placings, and has a work of separation of 0.45 J/m² for this one", "Ba₂BiSbO₆(0001) is made neutral by a partly filled outer plane, and ends, before relaxing and in 2 cells of its face, in Bi, Ba₂O₆ at 1.3 Å, Sb₂ at 2.4 Å", "MoS₂ ends, before relaxing and in one cell of its face, in S, Mo at 1.6 Å"], "other_endings": [], "bonding": "shortest distance across 3.20 Å (S–Bi, the film's atom first); contacts within 1.17 times their covalent radii and 0.7 Å of both atoms' shortest: none", "structure": {"cell_A": [[-3.033, 5.253, 0.0], [-9.099, -5.253, 0.0], [0.0, 0.0, 57.6]], "symbols": "Bi Ba Ba O O O O O O Sb Sb O O O O O O Ba Ba Bi Bi Ba Ba O O O O O O Sb Sb O O O O O O Ba Ba Bi Bi Ba Ba O O O O O O Sb Sb O O O O O O Ba Ba Bi Bi Ba Ba O O O O O O Sb Sb O O O O O O Ba Ba Bi S Mo S S Mo S S Mo S S Mo S S Mo S S Mo S S Mo S S Mo S S Mo S S Mo S S Mo S S Mo S S Mo S S Mo S S Mo S S Mo S S Mo S S Mo S S Mo S S Mo S S Mo S S Mo S S Mo S S Mo S S Mo S S Mo S S Mo S S Mo S S Mo S S Mo S S Mo S S Mo S", "substrate_atoms": 80, "positions_from_the_learned_potential_A": [[-6.0, 3.46, 6.95], [-11.79, 0.14, 8.03], [-6.41, -0.22, 8.13], [-7.52, -2.72, 8.19], [-8.94, 0.16, 8.12], [-4.63, -2.33, 8.07], [-4.8, 2.13, 8.0], [-2.55, -0.09, 8.03], [-1.92, 2.81, 8.04], [-6.06, -3.49, 9.19], [-3.05, 1.73, 9.13], [-7.53, 1.17, 10.29], [-6.2, -1.9, 10.4], [-10.37, 0.75, 10.39], [-1.51, 1.13, 10.29], [-3.39, 3.28, 10.36], [-4.29, 0.62, 10.19], [-6.06, 3.5, 10.52], [-9.16, -1.79, 10.19], [-12.13, -0.0, 11.65], [-6.08, -0.02, 11.67], [-9.1, 1.75, 12.86], [-3.03, 1.75, 12.86], [-4.57, -1.2, 12.95], [-5.78, 1.89, 12.95], [-1.78, -0.7, 12.95], [-10.64, -1.2, 12.95], [-8.81, -3.36, 12.95], [-7.85, -0.7, 12.95], [-6.07, 3.5, 14.1], [-9.1, -1.75, 14.1], [-4.53, 2.95, 15.24], [-3.32, -0.14, 15.24], [-7.32, 2.45, 15.24], [-7.56, -2.31, 15.24], [-9.39, -0.14, 15.24], [-10.35, -2.8, 15.24], [-3.03, 5.25, 15.33], [-6.07, -0.0, 15.33], [-9.1, 1.75, 16.54], [-3.03, 1.75, 16.54], [-6.07, 3.5, 17.75], [-9.1, -1.75, 17.75], [-1.54, 0.56, 17.84], [-2.75, 3.64, 17.84], [-7.85, -4.2, 17.84], [-7.6, 0.56, 17.84], [-5.78, -1.61, 17.84], [-4.82, 1.05, 17.84], [-0.0, -0.0, 18.99], [-6.07, -0.0, 18.99], [-10.59, -0.56, 20.13], [-9.39, -3.64, 20.13], [-4.28, 4.2, 20.13], [-4.53, -0.56, 20.13], [-6.35, 1.61, 20.13], [-7.32, -1.05, 20.13], [-9.1, 1.75, 20.22], [-3.03, 1.75, 20.22], [-3.04, -1.73, 21.47], [-9.1, -1.75, 21.49], [-12.09, 0.01, 22.89], [-6.05, 0.03, 22.51], [-7.61, -3.01, 22.67], [-8.7, 0.22, 22.64], [-4.9, -2.37, 22.7], [-4.61, 2.4, 22.85], [-2.91, 0.19, 22.62], [-1.76, 2.76, 22.74], [-6.06, -3.49, 23.87], [-3.05, 1.72, 23.91], [-7.33, 1.45, 24.9], [-6.6, -1.72, 24.87], [-10.18, 0.64, 24.96], [-1.59, 0.92, 24.9], [-3.16, 3.29, 25.05], [-4.43, 0.54, 24.95], [-2.61, -1.5, 25.2], [-9.54, -1.93, 25.28], [-6.2, 0.02, 25.97], [-3.1, 0.02, 50.65], [-1.58, -0.86, 49.04], [-3.1, 0.02, 47.44], [-1.59, -0.86, 44.4], [-3.1, 0.01, 42.8], [-1.59, -0.86, 41.2], [-3.1, 0.02, 38.04], [-1.58, -0.86, 36.44], [-3.1, 0.02, 34.84], [-1.59, -0.85, 31.8], [-3.11, 0.03, 30.2], [-1.59, -0.85, 28.6], [-0.06, 0.02, 50.65], [-10.68, -0.86, 49.04], [-0.06, 0.02, 47.44], [-10.69, -0.86, 44.4], [-0.07, 0.01, 42.8], [-10.69, -0.86, 41.2], [-0.07, 0.02, 38.04], [-10.68, -0.86, 36.44], [-0.07, 0.02, 34.84], [-10.7, -0.86, 31.8], [-0.08, 0.02, 30.19], [-10.69, -0.86, 28.6], [-4.61, 2.65, 50.65], [-3.1, 1.77, 49.04], [-4.61, 2.65, 47.44], [-3.1, 1.77, 44.4], [-4.62, 2.64, 42.8], [-3.1, 1.77, 41.2], [-4.62, 2.64, 38.04], [-3.1, 1.77, 36.44], [-4.62, 2.64, 34.84], [-3.11, 1.77, 31.81], [-4.62, 2.64, 30.2], [-3.11, 1.77, 28.58], [-1.58, 2.65, 50.65], [-9.16, -3.48, 49.04], [-1.58, 2.65, 47.44], [-9.17, -3.49, 44.4], [-1.59, 2.64, 42.8], [-9.17, -3.49, 41.2], [-1.58, 2.64, 38.04], [-9.17, -3.49, 36.44], [-1.58, 2.64, 34.84], [-9.18, -3.49, 31.8], [-1.6, 2.64, 30.19], [-9.17, -3.48, 28.6], [-7.65, -2.61, 50.65], [-6.13, -3.48, 49.04], [-7.65, -2.61, 47.44], [-6.14, -3.49, 44.4], [-7.65, -2.61, 42.8], [-6.14, -3.49, 41.2], [-7.65, -2.61, 38.04], [-6.13, -3.49, 36.44], [-7.65, -2.61, 34.84], [-6.15, -3.49, 31.82], [-7.66, -2.62, 30.21], [-6.14, -3.48, 28.59], [-4.61, -2.61, 50.65], [-6.13, 1.77, 49.04], [-4.61, -2.61, 47.44], [-6.14, 1.77, 44.4], [-4.62, -2.61, 42.8], [-6.14, 1.77, 41.2], [-4.62, -2.61, 38.04], [-6.13, 1.77, 36.44], [-4.62, -2.61, 34.84], [-6.14, 1.77, 31.81], [-4.64, -2.61, 30.22], [-6.14, 1.79, 28.63], [-9.16, 0.02, 50.65], [-7.65, -0.86, 49.04], [-9.16, 0.02, 47.44], [-7.65, -0.86, 44.4], [-9.17, 0.01, 42.8], [-7.65, -0.86, 41.2], [-9.17, 0.02, 38.04], [-7.65, -0.86, 36.44], [-9.16, 0.02, 34.84], [-7.67, -0.86, 31.81], [-9.19, 0.03, 30.21], [-7.68, -0.87, 28.63], [-6.13, 0.02, 50.65], [-4.61, -0.86, 49.04], [-6.13, 0.02, 47.44], [-4.62, -0.86, 44.4], [-6.14, 0.01, 42.8], [-4.62, -0.86, 41.2], [-6.13, 0.02, 38.04], [-4.62, -0.86, 36.44], [-6.13, 0.02, 34.84], [-4.63, -0.85, 31.81], [-6.14, 0.02, 30.2], [-4.61, -0.87, 28.62]], "relaxed_positions_A": [[-6.0, 3.46, 6.95], [-11.79, 0.14, 8.03], [-6.41, -0.22, 8.13], [-7.52, -2.72, 8.19], [-8.94, 0.16, 8.12], [-4.63, -2.33, 8.07], [-4.8, 2.13, 8.0], [-2.55, -0.09, 8.03], [-1.92, 2.81, 8.04], [-6.06, -3.49, 9.19], [-3.05, 1.73, 9.13], [-7.53, 1.17, 10.29], [-6.2, -1.9, 10.4], [-10.37, 0.75, 10.39], [-1.51, 1.13, 10.29], [-3.39, 3.28, 10.36], [-4.29, 0.62, 10.19], [-6.06, 3.5, 10.52], [-9.16, -1.79, 10.19], [-12.13, -0.0, 11.65], [-6.08, -0.02, 11.67], [-9.1, 1.75, 12.86], [-3.03, 1.75, 12.86], [-4.57, -1.2, 12.95], [-5.78, 1.89, 12.95], [-1.78, -0.7, 12.95], [-10.64, -1.2, 12.95], [-8.81, -3.36, 12.95], [-7.85, -0.7, 12.95], [-6.07, 3.5, 14.1], [-9.1, -1.75, 14.1], [-4.53, 2.95, 15.24], [-3.32, -0.14, 15.24], [-7.32, 2.45, 15.24], [-7.56, -2.31, 15.24], [-9.39, -0.14, 15.24], [-10.35, -2.8, 15.24], [-3.03, 5.25, 15.33], [-6.07, 0.0, 15.33], [-9.1, 1.75, 16.54], [-3.03, 1.75, 16.54], [-6.07, 3.5, 17.75], [-9.1, -1.75, 17.75], [-1.54, 0.56, 17.84], [-2.75, 3.64, 17.84], [-7.85, -4.2, 17.84], [-7.6, 0.56, 17.84], [-5.78, -1.61, 17.84], [-4.82, 1.05, 17.84], [0.0, 0.0, 18.99], [-6.07, 0.0, 18.99], [-10.59, -0.56, 20.13], [-9.39, -3.64, 20.13], [-4.28, 4.2, 20.13], [-4.53, -0.56, 20.13], [-6.35, 1.61, 20.13], [-7.32, -1.05, 20.13], [-9.1, 1.75, 20.22], [-3.03, 1.75, 20.22], [-3.03, -1.73, 21.43], [-9.1, -1.76, 21.44], [-12.09, 0.01, 22.86], [-6.06, 0.03, 22.51], [-7.64, -2.96, 22.74], [-8.77, 0.16, 22.7], [-4.89, -2.41, 22.69], [-4.58, 2.4, 22.8], [-2.91, 0.15, 22.67], [-1.74, 2.75, 22.71], [-6.06, -3.48, 23.88], [-3.03, 1.74, 23.89], [-7.31, 1.43, 24.9], [-6.53, -1.68, 24.89], [-10.17, 0.71, 25.04], [-1.57, 0.96, 24.9], [-3.15, 3.33, 25.0], [-4.43, 0.59, 24.98], [-2.62, -1.5, 25.07], [-9.43, -1.9, 25.1], [-6.17, 0.05, 25.98], [-3.12, 0.02, 50.79], [-1.6, -0.85, 49.19], [-3.12, 0.02, 47.58], [-1.61, -0.86, 44.54], [-3.12, 0.02, 42.94], [-1.61, -0.86, 41.34], [-3.12, 0.02, 38.18], [-1.6, -0.86, 36.58], [-3.12, 0.02, 34.98], [-1.59, -0.85, 31.84], [-3.11, 0.02, 30.24], [-1.61, -0.86, 28.63], [-0.08, 0.02, 50.79], [-10.7, -0.85, 49.19], [-0.08, 0.02, 47.58], [-10.7, -0.86, 44.54], [-0.09, 0.02, 42.94], [-10.71, -0.86, 41.34], [-0.09, 0.02, 38.18], [-10.7, -0.86, 36.58], [-0.08, 0.02, 34.98], [-10.71, -0.86, 31.84], [-0.08, 0.02, 30.22], [-10.7, -0.86, 28.62], [-4.63, 2.65, 50.79], [-3.12, 1.77, 49.19], [-4.63, 2.65, 47.58], [-3.12, 1.77, 44.54], [-4.64, 2.64, 42.94], [-3.12, 1.77, 41.34], [-4.64, 2.64, 38.18], [-3.12, 1.77, 36.58], [-4.63, 2.64, 34.98], [-3.11, 1.77, 31.84], [-4.63, 2.65, 30.25], [-3.12, 1.77, 28.63], [-1.6, 2.65, 50.79], [-9.18, -3.48, 49.19], [-1.6, 2.65, 47.58], [-9.19, -3.49, 44.54], [-1.61, 2.64, 42.94], [-9.19, -3.49, 41.34], [-1.6, 2.64, 38.18], [-9.18, -3.49, 36.58], [-1.6, 2.64, 34.98], [-9.19, -3.49, 31.84], [-1.6, 2.65, 30.23], [-9.18, -3.48, 28.62], [-7.67, -2.6, 50.79], [-6.15, -3.48, 49.19], [-7.67, -2.6, 47.58], [-6.15, -3.49, 44.54], [-7.67, -2.61, 42.94], [-6.16, -3.49, 41.34], [-7.67, -2.61, 38.18], [-6.15, -3.49, 36.58], [-7.67, -2.61, 34.98], [-6.16, -3.49, 31.86], [-7.67, -2.62, 30.24], [-6.15, -3.48, 28.63], [-4.63, -2.6, 50.79], [-6.15, 1.77, 49.19], [-4.63, -2.6, 47.58], [-6.15, 1.77, 44.54], [-4.64, -2.61, 42.94], [-6.16, 1.77, 41.34], [-4.64, -2.61, 38.18], [-6.15, 1.77, 36.58], [-4.63, -2.61, 34.98], [-6.15, 1.76, 31.85], [-4.64, -2.61, 30.26], [-6.15, 1.79, 28.66], [-9.18, 0.02, 50.79], [-7.67, -0.85, 49.19], [-9.18, 0.02, 47.58], [-7.67, -0.86, 44.54], [-9.19, 0.02, 42.94], [-7.67, -0.86, 41.34], [-9.18, 0.02, 38.18], [-7.67, -0.86, 36.58], [-9.18, 0.02, 34.98], [-7.67, -0.86, 31.85], [-9.19, 0.02, 30.24], [-7.69, -0.87, 28.65], [-6.15, 0.02, 50.79], [-4.63, -0.85, 49.19], [-6.15, 0.02, 47.58], [-4.64, -0.86, 44.54], [-6.16, 0.02, 42.94], [-4.64, -0.86, 41.34], [-6.15, 0.02, 38.18], [-4.64, -0.86, 36.58], [-6.15, 0.02, 34.98], [-4.64, -0.85, 31.85], [-6.15, 0.02, 30.24], [-4.62, -0.87, 28.65]], "largest_force_eV_per_A": 0.072}, "notes_on_the_results": {"known_limit": "Ba₂BiSbO₆'s gap here, which adds spin–orbit shifts from r²SCAN in VASP to HSE06's edges at a set of k-points, is probably wider than HSE06's own. ", "warnings": ["In the slab of MoS₂, the elements' potentials have shifted from the bulk's by amounts that differ by 0.29 eV, and their mean places its edges."]}, "run_times": ["structure search with the learned potential PET-MAD and D3 (176 atoms): 344 s on 16 vCPUs (AMD EPYC).", "r²SCAN+rVV10 potentials and edges of a bulk crystal in our DFT code, 2 runs (6 to 10 atoms): 5 s each on 16 vCPUs (AMD EPYC, Intel Xeon).", "HSE06 band edges of a bulk crystal in our DFT code, 2 runs (6 to 10 atoms): 6 to 11 s each on 16 vCPUs (AMD EPYC, Intel Xeon).", "r²SCAN+rVV10 relaxation of a slab in our DFT code, 3 runs (80 to 176 atoms): 62 to 1,056 s each on 16 vCPUs (AMD EPYC, Intel Xeon).", "r²SCAN+rVV10 single point of a slab in our DFT code, 3 runs (80 to 176 atoms): 32 to 1,062 s each on 16 vCPUs (AMD EPYC, Intel Xeon)."]}